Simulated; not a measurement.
{"material": "amorphous Si₈₁Y₁₉ oxide", "family": "silicate, aluminate and oxynitride glasses", "design": {"Al": 0, "Mg": 0, "Sr": 0, "La": 0, "Y": 19, "Sc": 0, "Ta": 0, "Ti": 0, "nitrogen": 0}, "nominal_atomic_percent": {"Si": 27.88, "Y": 6.54, "O": 65.58}, "method": "One small cell of this glass, which a learned potential quenched from the melt. r²SCAN in the DFT code relaxed the atoms without spin, in a cell whose volume the potential had set, and HSE06 was run on the result. A gap lies between a cell's highest filled and lowest empty levels at Γ, so tail and defect states count. The formation energy is from the elements' crystals and O₂ and N₂ molecules, with no correction. The quench is many orders of magnitude faster than any real melt's, and the glass has no hydrogen or pores, so a deposited film may be denser or lighter. This composition may crystallise or unmix when it is really melted.", "check_against_measurements": "None of these values has been checked against measurements.", "atoms_in_the_cell": {"O": 53, "Si": 22, "Y": 6}, "shows_crystalline_order": false, "formation_energy_ev_per_atom": -3.082, "r2scan_gap_ev": 4.904, "hse06_gap_ev": 5.996, "relaxation": {"converged": true, "steps": 17, "energy_change_ev": -0.194, "largest_force_left_ev_per_angstrom": 0.025}, "structure_from_the_learned_potential": {"cubic_cell_side_angstrom": 10.62, "positions_angstrom": {"O": [[4.446, 7.066, 1.21], [6.305, 0.597, 2.816], [0.077, 2.137, 7.344], [10.077, 0.707, 2.383], [8.083, 2.26, 1.062], [4.044, 0.416, 4.273], [7.99, 8.534, 8.459], [3.125, 5.887, 8.421], [7.125, 6.066, 8.023], [0.06, 8.894, 1.548], [4.158, 2.476, 1.19], [9.378, 8.172, 6.149], [1.347, 5.799, 10.506], [9.58, 5.917, 1.343], [2.98, 3.88, 10.118], [1.309, 0.547, 6.003], [8.935, 4.07, 8.117], [7.546, 1.416, 9.216], [7.091, 6.588, 2.04], [5.078, 2.396, 9.395], [5.425, 9.511, 1.012], [9.864, 2.083, 4.778], [1.409, 8.748, 3.924], [8.738, 5.627, 6.01], [2.749, 8.973, 1.689], [1.518, 3.093, 5.152], [6.179, 2.003, 7.09], [8.992, 6.789, 3.751], [3.166, 9.664, 7.515], [9.349, 0.074, 10.604], [8.127, 4.29, 2.869], [5.875, 4.569, 6.135], [0.929, 4.231, 8.509], [8.076, 9.498, 1.867], [7.0, 7.527, 5.418], [3.708, 8.861, 9.893], [0.897, 4.188, 1.916], [9.688, 6.627, 8.238], [0.018, 9.214, 8.253], [6.021, 2.281, 4.581], [4.482, 8.116, 5.432], [1.411, 6.736, 2.205], [6.483, 7.064, 10.259], [2.654, 1.269, 9.711], [5.465, 10.529, 8.614], [5.51, 4.789, 1.109], [5.371, 8.023, 8.083], [9.98, 2.421, 9.8], [2.916, 5.339, 5.54], [3.9, 2.882, 6.083], [6.285, 10.181, 5.301], [3.662, 3.77, 3.584], [5.998, 8.64, 3.292]], "Si": [[0.555, 5.667, 1.312], [4.054, 8.631, 0.83], [5.92, 6.348, 0.971], [5.53, 3.028, 6.021], [8.686, 1.544, 10.353], [5.596, 0.703, 4.333], [8.626, 5.554, 7.612], [6.795, 7.487, 8.751], [6.522, 9.691, 2.19], [10.282, 3.262, 8.451], [9.494, 8.215, 7.803], [9.581, 10.099, 1.503], [1.371, 8.383, 2.384], [2.114, 5.019, 9.268], [3.69, 2.359, 10.254], [8.436, 5.85, 2.534], [8.562, 7.067, 5.276], [4.396, 9.326, 8.499], [6.067, 1.415, 8.574], [0.512, 1.945, 5.72], [5.917, 8.611, 4.904], [2.978, 3.82, 5.06]], "Y": [[3.269, 4.561, 1.705], [6.266, 2.941, 2.153], [1.358, 0.228, 8.283], [4.468, 6.155, 6.711], [2.75, 9.663, 5.241], [9.862, 2.754, 2.765]]}}, "structure_relaxed_by_dft": {"cubic_cell_side_angstrom": 10.62, "positions_angstrom": {"O": [[4.537, 7.167, 1.274], [6.33, 0.652, 2.864], [0.219, 2.043, 7.567], [10.035, 1.015, 2.349], [7.744, 2.187, 0.876], [4.002, 0.411, 4.194], [8.014, 8.41, 8.448], [3.169, 5.831, 8.494], [7.155, 5.945, 7.963], [0.164, 9.218, 1.468], [4.141, 2.421, 1.255], [9.433, 8.144, 6.131], [1.517, 5.681, 0.031], [9.623, 5.994, 1.273], [2.997, 3.732, 10.097], [1.347, 0.455, 6.15], [9.003, 3.969, 7.833], [7.635, 1.386, 8.993], [7.131, 6.551, 1.997], [5.169, 2.255, 9.53], [5.516, 9.622, 0.992], [9.72, 1.844, 5.112], [1.387, 8.959, 3.85], [8.71, 5.616, 5.862], [2.836, 9.097, 1.655], [1.308, 2.957, 5.08], [6.027, 2.061, 7.089], [9.037, 6.867, 3.679], [3.223, 9.52, 7.498], [9.419, 0.252, 10.545], [8.292, 4.308, 2.863], [5.62, 4.579, 6.052], [0.921, 4.288, 8.546], [8.169, 9.686, 1.841], [7.044, 7.575, 5.386], [3.822, 8.844, 9.884], [0.909, 4.366, 2.17], [9.706, 6.519, 8.136], [0.035, 9.083, 8.315], [5.884, 2.307, 4.591], [4.487, 8.074, 5.295], [1.35, 6.963, 2.161], [6.47, 6.945, 10.202], [2.735, 1.124, 9.765], [5.519, 10.48, 8.519], [5.444, 4.802, 1.162], [5.414, 7.937, 8.018], [9.822, 2.688, 9.9], [2.657, 5.231, 5.66], [3.71, 2.794, 6.089], [6.2, 10.192, 5.319], [3.471, 3.761, 3.641], [6.122, 8.701, 3.255]], "Si": [[0.596, 5.759, 1.39], [4.158, 8.711, 0.835], [5.916, 6.332, 0.971], [5.328, 3.029, 6.007], [8.605, 1.638, 10.266], [5.541, 0.713, 4.333], [8.643, 5.478, 7.466], [6.814, 7.357, 8.691], [6.611, 9.794, 2.179], [10.302, 3.282, 8.488], [9.521, 8.126, 7.789], [9.635, 10.366, 1.471], [1.408, 8.593, 2.319], [2.171, 4.945, 9.324], [3.736, 2.242, 10.3], [8.51, 5.877, 2.481], [8.593, 7.1, 5.213], [4.484, 9.252, 8.464], [6.089, 1.378, 8.535], [0.455, 1.784, 5.919], [5.94, 8.622, 4.861], [2.781, 3.745, 5.099]], "Y": [[3.211, 4.433, 1.714], [6.27, 2.937, 2.129], [1.441, 0.048, 8.383], [4.277, 6.153, 6.639], [2.781, 9.663, 5.221], [10.072, 2.889, 3.268]]}}, "run_times": ["a learned potential's quench at 7 K/ps in LAMMPS, 4 melts to a run, 4 runs (398 to 401 atoms): 3,592 to 3,693 s each on 4 vCPUs (AMD EPYC).", "a learned potential's quench of 6 small cells in LAMMPS (81 atoms): 199 s on 4 vCPUs (AMD EPYC).", "r²SCAN relaxation, 6 runs (79 to 81 atoms): 30 to 96 s each on 16 vCPUs (AMD EPYC, Intel Xeon).", "r²SCAN single point, 6 runs (79 to 81 atoms): 4 to 13 s each on 16 vCPUs (AMD EPYC, Intel Xeon).", "HSE06 single point, 6 runs (79 to 81 atoms): 9 to 28 s each on 16 vCPUs (AMD EPYC, Intel Xeon)."]}